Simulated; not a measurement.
{"material": "amorphous C₇₀B₃₀ at 2.254 g/cm³", "nominal_atomic_percent": {"B": 30.0, "C": 70.0}, "how_its_cells_were_made": "Learned potentials (NEPs) cooled 6 melts of about 100 atoms (starting temperature 4000 to 4200 K) at 35 to 37 K/ps, at the stated density. Of several coolings of each, the amorphous one of lowest energy was annealed by the learned potential PET-MAD. The amorphous ones were 2 from NEP89. VASP, in r²SCAN+rVV10 without spin, then relaxed each glass's atoms at 0 K. Springs hindered gas molecules from forming while it was hot. The density is an input. So fast a quench leaves far more dangling bonds than a real film has, and the composition may really crystallise or unmix.", "no_result": "Its thermal conductivity was to be calculated by the theory of Allen and Feldman, in r²SCAN+rVV10 by our DFT code. Our mean needs 3 amorphous cells with a value, and it had 2.", "notes_on_the_results": {"remarks": ["4 of the 6 melts ended with crystallites or stacked layers, and are left out."]}, "run_times": ["r²SCAN+rVV10 relaxation, perturbation theory and Allen–Feldman sums in our DFT code, 2 runs (100 atoms): 303 to 306 s each on 16 vCPUs (AMD EPYC)."]}